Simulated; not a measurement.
{"formula": "Sr5TaN5", "space_group": "Pbcm", "property": "orbital make-up of the electronic states", "method": {"name": "r²SCAN, with Löwdin's projections of the states", "program": "our DFT code", "known_error": "In our tests on 61 crystals, our DFT code and VASP agreed within 0.05 eV on a centre and 1 point on a share nine times in ten, but another choice of orbitals often changes a share by 10 to 60% of itself, and typically moves a centre by 0.1 eV, or by 0.3 for an early metal's d and 0.7 for a metal's p."}, "notes": ["Our DFT code projects the states on free atoms' orbitals, made orthogonal by Löwdin's method, and our own script averages over energy, so counts and shares are approximate.", "A shell's centre is the mean energy of the middle 80% of its filled states, over all its element's atoms, and its marks are the means around their 10% and 90% points. Its count includes its share of the bonds, so a formally empty shell has one too.", "What a shell has below the lowest energy that is counted, as in the 2s bands of N, O and F, is left out, so its count can be short.", "Energies are from the valence-band top, and states are counted down to −12 eV. A shell may have gaps between its marks, so its centre is a mean and needn't be a level. Weight in a distant band can pull a mark far out, and the centre too.", "The shares of the highest filled and the lowest empty state are means over any states that are degenerate with them. Those within 0.3 eV can differ, since a flatter band nearby can outweigh that state.", "The empty d shell of Sr is projected on for the shares, and not for the counts.", "The d shell of Sr is wide enough to take in part of the neighbours' states, so its weight in the filled states can be too high.", "These states are calculated without spin–orbit coupling, which would split Ta 5d.", "The remaining notes are on the crystal's structure and ground state.", "The gap in r²SCAN is typically 20 to 30% too narrow, by our tests."], "caution": "Some of these results are doubtful; see the notes after them.", "structure": {"cell": {"a": 6.455, "b": 17.897, "c": 7.287}, "sites": [["Sr", "4c", 0.0408, 0.25, 0], ["Sr", "4d", 0.1864, 0.0802, 0.25], ["Sr", "4d", 0.4955, 0.7346, 0.25], ["Sr", "8e", 0.2902, 0.5751, 0.0066], ["Ta", "4d", 0.2791, 0.4068, 0.25], ["N", "4d", 0.0021, 0.9484, 0.25], ["N", "4d", 0.1427, 0.676, 0.25], ["N", "4d", 0.4751, 0.4889, 0.25], ["N", "8e", 0.3517, 0.1539, 0.5321]], "relaxed_in": "r²SCAN", "starting_structure": "a guess, made by putting other elements into another crystal's structure, and relaxing or resizing it with learned potentials"}, "values": {"filled_shells": {"Ta 5d": {"electrons_per_atom": 3.0, "centre_eV": -2.52, "lower_mark_eV": -2.9, "upper_mark_eV": -2.0}, "N 2p": {"electrons_per_atom": 4.6, "centre_eV": -1.38, "lower_mark_eV": -2.7, "upper_mark_eV": -0.3}}, "shares_within_0.3_eV_of_the_valence_band_top_percent": {"N 2p": 80, "Sr 4d": 14, "Ta 5d": 1, "the rest": 6}, "shares_within_0.3_eV_of_the_conduction_band_bottom_percent": {"Sr 4d": 24, "N 2p": 10, "Ta 5d": 1, "the rest": 66}, "shares_of_the_highest_filled_state_percent": {"N 2p": 82, "Sr 4d": 11, "Ta 5d": 1, "the rest": 7}, "shares_of_the_lowest_empty_state_percent": {"Sr 4d": 21, "N 2p": 6, "the rest": 72}}, "ground_state": {"method": "r²SCAN", "program": "our DFT code", "energy_above_hull_meV_per_atom": 0, "magnetic_order": "none"}, "notes_on_the_results": {"notes": ["The rest of the states lies in shells that aren't named, such as most elements' outer s, or in no orbital, as between the atoms. At the conduction-band bottom it is so large that the named shells are a poor description. Most metals' empty p shells aren't projected on, so their neighbours' counts and shares take in part of that weight."]}, "run_times": {"this_property": ["Our DFT code, r²SCAN single point with density of states, 2 runs (44 atoms, 48 k-points, 288-point k-mesh for the density of states): 2.6 to 2.7 min each on 16 vCPUs (AMD EPYC).", "Of these, the runs added for the analysis of the shells (methods run: r²SCAN) used 42 vCPU-minutes.", "Of these, the runs added for the analysis of the band edges (methods run: r²SCAN) used 43 vCPU-minutes.", "A calculation may also rest on runs that weren't added for it."]}}